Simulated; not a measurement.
{"formula": "HgSO4·3H2O", "space_group": "Cc", "property": "orbital make-up of the electronic states", "method": {"name": "r²SCAN+rVV10, with Löwdin's projections of the states", "program": "our DFT code", "known_error": "In our tests on 61 crystals, our DFT code and VASP agreed within 0.05 eV on a centre and 1 point on a share nine times in ten, but another choice of orbitals often changes a share by 10 to 60% of itself, and typically moves a centre by 0.1 eV, or by 0.3 for an early metal's d and 0.7 for a metal's p."}, "notes": ["Our DFT code projects the states on free atoms' orbitals, made orthogonal by Löwdin's method, and our own script averages over energy, so counts and shares are approximate.", "A shell's centre is the mean energy of the middle 80% of its filled states, over all its element's atoms, and its marks are the means around their 10% and 90% points. Its count includes its share of the bonds, so a formally empty shell has one too.", "What a shell has below the lowest energy that is counted, as in the 2s bands of N, O and F, is left out, so its count can be short.", "Energies are from the valence-band top, and states are counted down to −12 eV, or −17 for Hg 5d. A shell may have gaps between its marks, so its centre is a mean and needn't be a level. Weight in a distant band can pull a mark far out, and the centre too.", "The shares of the highest filled and the lowest empty state are means over any states that are degenerate with them. Those within 0.3 eV can differ, since a flatter band nearby can outweigh that state.", "These states are calculated without spin–orbit coupling, which would split Hg 5d.", "The remaining notes are on the crystal's structure and ground state.", "The gap in r²SCAN+rVV10 is typically 20 to 30% too narrow, by our tests."], "caution": "Some of these results are doubtful; see the notes after them.", "structure": {"cell": {"a": 5.803, "b": 13.212, "c": 7.695, "beta": 92.92}, "sites": [["Hg", "4a", 0, 0.1227, 0], ["H", "4a", 0.0495, 0.3321, 0.5304], ["H", "4a", 0.1088, 0.1096, 0.3664], ["H", "4a", 0.1674, 0.3037, 0.7158], ["H", "4a", 0.2475, 0.1982, 0.2836], ["H", "4a", 0.3943, 0.0788, 0.7879], ["H", "4a", 0.4151, 0.0209, 0.9692], ["S", "4a", 0.2334, 0.3764, 0.0706], ["O", "4a", 0.0255, 0.4376, 0.1003], ["O", "4a", 0.1841, 0.2965, 0.9398], ["O", "4a", 0.1824, 0.2979, 0.5892], ["O", "4a", 0.2064, 0.1266, 0.2698], ["O", "4a", 0.3093, 0.3268, 0.2374], ["O", "4a", 0.3589, 0.0846, 0.912], ["O", "4a", 0.4201, 0.4428, 0.0096]], "relaxed_in": "r²SCAN+rVV10", "starting_structure": "a guess, made by putting other elements into another crystal's structure, and relaxing or resizing it with learned potentials"}, "values": {"filled_shells": {"Hg 5d": {"electrons_per_atom": 9.9, "centre_eV": -4.39, "lower_mark_eV": -6.1, "upper_mark_eV": -2.0}, "H 1s": {"electrons_per_atom": 0.4, "centre_eV": -7.17, "lower_mark_eV": -8.4, "upper_mark_eV": -4.2}, "S 3p": {"electrons_per_atom": 1.2, "centre_eV": -6.01, "lower_mark_eV": -7.6, "upper_mark_eV": -3.3}, "O 2p": {"electrons_per_atom": 5.0, "centre_eV": -3.38, "lower_mark_eV": -7.4, "upper_mark_eV": -0.5}}, "shares_within_0.3_eV_of_the_valence_band_top_percent": {"O 2p": 84, "Hg 5d": 14, "the rest": 2}, "shares_within_0.3_eV_of_the_conduction_band_bottom_percent": {"O 2p": 16, "H 1s": 10, "Hg 5d": 1, "the rest": 74}, "shares_of_the_highest_filled_state_percent": {"O 2p": 83, "Hg 5d": 16, "the rest": 1}, "shares_of_the_lowest_empty_state_percent": {"O 2p": 13, "H 1s": 11, "Hg 5d": 1, "the rest": 75}}, "ground_state": {"method": "r²SCAN+rVV10", "program": "our DFT code", "energy_above_hull_meV_per_atom": 5, "magnetic_order": "none"}, "notes_on_the_results": {"notes": ["The rest of the states lies in shells that aren't named, such as most elements' outer s, or in no orbital, as between the atoms. At the conduction-band bottom it is so large that the named shells are a poor description. Most metals' empty p shells aren't projected on, so their neighbours' counts and shares take in part of that weight."]}, "run_times": {"this_property": ["Our DFT code, r²SCAN+rVV10 single point with density of states (30 atoms, 100 k-points, 968-point k-mesh for the density of states): 3.6 min on 16 vCPUs (Intel Xeon)."]}}